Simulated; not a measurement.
{"material": "P6₃/mmc BN(0001) on R-3m Sr₂NBr(10-14)", "family": "junctions of semiconductors and insulators", "design": {"substrate": "Sr2NBr", "film": "BN", "fit": 1}, "method": "One abrupt interface between two stoichiometric slabs in vacuum, at 0 K, with the film strained to the substrate. Indices are on the axes of each space group's standard setting. Each crystal was relaxed beforehand in r²SCAN+rVV10 in VASP. The learned potential PET-MAD ranked its faces and endings, and with D3 chose the arrangement, and but for magnetic metals and some other magnets set the film's thinning and inner displacements and each slab's far face, which DFT holds as they are. r²SCAN+rVV10 in our DFT code (PAW, 480 eV, dipole correction) relaxed up to 6 Å on each side of the interface, and the same atoms of each slab alone, for up to three pairs of endings. The values are those of the pair with the highest work of separation less the cost of its two cuts, which is the potential's less what the bare slabs gain in DFT. Band edges are those of the unstrained bulk crystals in HSE06, plus any spin–orbit shift from r²SCAN in VASP, lined up by the atoms' potentials in each slab's middle, and followed to the interface along any field there.", "check_against_measurements": {"summary": "The valence offsets were compared with published measurements on 103 pairs, whatever face was measured, and the conduction offsets on 40, many of them derived from measured gaps. They were 0.91 and 0.93 eV off (root mean square). Half of the valence offsets were within 0.38 eV, but 19 missed by over 1 eV, and the worst by 3.9 eV. Sorted afterwards, those with a face that is said to be made neutral by a partly filled plane, or with a warning of a field, did no better than predicting no change, and those with a gap of over 6 eV were about 1.2 eV off. The work and the dipole are unchecked. About a fifth of the library was added after this comparison: most of its magnets, ordered alloys and semimetals, every crystal of over 24 atoms, and those with Pr, Nd or a noble gas.", "properties": {"valence offset": {"bar": "missed, with a mean error in a change of 0.92 eV, against a bar of 0.35 and 1.76 for predicting no change", "least_change_taken_as_resolved": "0.95 eV"}, "conduction offset": {"bar": "missed, with a mean error in a change of 0.70 eV, against a bar of 0.35 and 1.42 for predicting no change", "least_change_taken_as_resolved": "0.95 eV"}}}, "known_limit": "Our DFT code often warns that a k-mesh, which is shifted off Γ, lacks the crystal's symmetry. For 107 bulk crystals with that warning, the HSE06 gaps were within 0.1 eV of VASP's. Its effect on the slabs is untested.", "warnings": ["Nothing tests how far the two crystals would react in time, or whether this interface could be grown. Other faces, endings or oxygen contents can give very different values."], "substrate": {"formula": "Sr2NBr", "space_group": "R-3m", "lattice_lengths_A": [3.923, 3.923, 21.849], "face": "(10-14)", "cells_in_the_ending": 1, "outer_planes_before_relaxing": "SrNBr, Sr at 0.5 Å, SrNBr at 3.1 Å", "on_the_relaxed_bare_face": "each element's outermost atom lies at a depth of 0.0 Å for Br, 0.1 Å for Sr and 0.5 Å for N", "hse06_gap_eV": 2.88, "r2scan_rvv10_gap_without_spin_orbit_coupling_eV": 2.2, "spin_orbit_coupling_included": true, "bare_ionisation_energy_eV": 3.74, "bare_electron_affinity_eV": 0.86}, "film": {"formula": "BN", "space_group": "P6_3/mmc", "lattice_lengths_A": [2.502, 2.502, 6.471], "face": "(0001)", "cells_in_the_ending": 1, "outer_planes_before_relaxing": "BN, BN at 3.2 Å", "on_the_relaxed_bare_face": "each element's outermost atom lies at a depth of 0.0 Å for N and 0.0 Å for B", "note": "The lattice lengths are the unstrained crystal's, and the bare levels the strained film's.", "hse06_gap_eV": 5.52, "r2scan_rvv10_gap_without_spin_orbit_coupling_eV": 4.72, "spin_orbit_coupling_included": false, "bare_ionisation_energy_eV": 6.86, "bare_electron_affinity_eV": 1.34}, "fit": "12 cells of BN(0001) on 2 of Sr₂NBr(10-14), with [1-210] along [1-210], in 67.3 Å² and 200 atoms; the film is strained by +4.5% and −1.1% in the plane and +0.6% along its normal", "values": {"valence_offset_eV": -3.5, "conduction_offset_eV": -0.86, "work_of_separation_J_per_m2": 0.33, "shortest_distance_across_A": 3.17, "interface_dipole_eV": -0.38, "alignment": "staggered (type II), with the lower conduction edge in BN and the higher valence edge in Sr₂NBr"}, "standard_errors": {}, "definitions": {"valence_offset_eV": "The film's valence edge less the substrate's.", "conduction_offset_eV": "The film's conduction edge less the substrate's.", "work_of_separation_J_per_m2": "The energy to part the interface into two relaxed slabs, with the film still strained.", "shortest_distance_across_A": "The shortest distance between an atom of the substrate and one of the film.", "interface_dipole_eV": "How far joining raises the film's levels against the substrate's, from where a common vacuum level puts them."}, "search": ["the learned potential PET-MAD, with D3's dispersion, relaxed 32 placings, and has a work of separation of 0.33 J/m² for this one", "Sr₂NBr ends, before relaxing and in one cell of its face, in SrNBr, Sr at 0.5 Å, SrNBr at 3.1 Å", "BN ends, before relaxing and in one cell of its face, in BN, BN at 3.2 Å"], "other_endings": [], "bonding": "shortest distance across 3.17 Å (N–Sr, the film's atom first); contacts within 1.17 times their covalent radii and 0.7 Å of both atoms' shortest: none", "structure": {"cell_A": [[7.846, 0.0, 0.0], [0.0, 8.577, 0.0], [0.0, 0.0, 51.2]], "symbols": "Sr N Br Sr Sr N Br Sr Sr N Br Sr Sr N Br Sr Sr N Br Sr Sr N Br Sr Sr N Br Sr Sr N Br Sr Sr N Br Sr Sr N Br Sr Sr N Br Sr Sr N Br Sr Sr N Br Sr Sr N Br Sr B N B N B N B N B N B N B N B N B N B N B N B N B N B N B N B N B N B N B N B N B N B N B N B N B N B N B N B N B N B N B N B N B N B N B N B N B N B N B N B N B N B N B N B N B N B N B N B N B N B N B N B N B N B N B N B N B N B N B N B N B N B N B N B N B N B N B N B N B N B N B N B N", "substrate_atoms": 56, "positions_from_the_learned_potential_A": [[1.96, 4.69, 6.84], [3.92, 6.23, 7.25], [3.92, 2.0, 6.81], [1.96, 8.01, 7.28], [3.92, 6.43, 9.72], [1.96, 8.18, 9.91], [1.96, 3.85, 9.89], [3.92, 1.31, 10.12], [1.96, 8.25, 12.53], [3.92, 1.4, 12.79], [3.92, 5.69, 12.79], [1.96, 3.13, 13.05], [3.92, 1.46, 15.41], [1.96, 3.19, 15.67], [1.96, 7.48, 15.67], [3.92, 4.92, 15.93], [1.96, 3.26, 18.3], [3.92, 4.99, 18.56], [3.92, 0.7, 18.56], [1.96, 6.72, 18.81], [3.93, 5.09, 21.24], [1.96, 6.78, 21.42], [1.97, 2.53, 21.45], [3.93, 8.54, 21.65], [1.97, 6.96, 24.08], [0.01, 0.15, 24.11], [3.92, 4.37, 24.39], [1.97, 1.69, 24.59], [5.89, 4.69, 6.84], [7.84, 6.23, 7.25], [7.84, 2.0, 6.81], [5.88, 8.01, 7.28], [7.84, 6.43, 9.72], [5.88, 8.18, 9.91], [5.88, 3.85, 9.89], [0.0, 1.31, 10.12], [5.88, 8.25, 12.53], [7.85, 1.4, 12.79], [7.85, 5.69, 12.79], [5.88, 3.13, 13.05], [7.85, 1.46, 15.41], [5.88, 3.19, 15.67], [5.88, 7.48, 15.67], [7.85, 4.92, 15.93], [5.88, 3.26, 18.3], [7.85, 4.99, 18.56], [7.85, 0.7, 18.56], [5.88, 6.72, 18.81], [0.01, 5.08, 21.23], [5.89, 6.78, 21.43], [5.89, 2.53, 21.44], [0.01, 8.54, 21.65], [5.9, 6.96, 24.09], [3.93, 0.15, 24.1], [0.01, 4.37, 24.39], [5.89, 1.69, 24.55], [4.76, 7.59, 44.39], [4.76, 0.45, 44.39], [4.75, 0.41, 41.04], [4.75, 7.55, 41.04], [4.75, 7.57, 37.65], [4.74, 0.43, 37.65], [4.75, 0.43, 34.39], [4.75, 7.56, 34.39], [4.74, 7.58, 31.0], [4.74, 0.44, 30.99], [4.7, 0.41, 27.64], [4.7, 7.55, 27.69], [4.76, 3.3, 44.39], [4.76, 4.74, 44.39], [4.75, 4.7, 41.04], [4.75, 3.26, 41.04], [4.75, 3.28, 37.65], [4.74, 4.72, 37.65], [4.75, 4.72, 34.39], [4.75, 3.27, 34.39], [4.74, 3.29, 31.01], [4.74, 4.73, 31.01], [4.7, 4.7, 27.73], [4.71, 3.26, 27.73], [3.45, 1.16, 44.39], [3.45, 2.6, 44.39], [3.45, 2.56, 41.04], [3.45, 1.11, 41.04], [3.44, 1.14, 37.65], [3.44, 2.58, 37.65], [3.44, 2.57, 34.39], [3.44, 1.13, 34.39], [3.43, 1.14, 31.0], [3.43, 2.59, 31.0], [3.4, 2.56, 27.72], [3.4, 1.12, 27.67], [2.14, 7.59, 44.39], [2.14, 0.45, 44.39], [2.14, 0.41, 41.04], [2.14, 7.55, 41.04], [2.13, 7.57, 37.65], [2.13, 0.43, 37.65], [2.13, 0.43, 34.39], [2.13, 7.56, 34.39], [2.12, 7.58, 31.0], [2.12, 0.44, 30.99], [2.09, 0.41, 27.68], [2.09, 7.54, 27.66], [3.45, 5.44, 44.39], [3.45, 6.89, 44.39], [3.45, 6.84, 41.04], [3.45, 5.4, 41.04], [3.44, 5.42, 37.65], [3.44, 6.87, 37.65], [3.44, 6.86, 34.39], [3.44, 5.42, 34.39], [3.43, 5.43, 31.01], [3.43, 6.88, 31.0], [3.4, 6.84, 27.7], [3.4, 5.4, 27.73], [2.14, 3.3, 44.39], [2.14, 4.74, 44.39], [2.14, 4.7, 41.04], [2.14, 3.26, 41.04], [2.13, 3.28, 37.65], [2.13, 4.72, 37.65], [2.13, 4.72, 34.39], [2.13, 3.27, 34.39], [2.12, 3.29, 31.01], [2.12, 4.73, 31.01], [2.09, 4.7, 27.73], [2.09, 3.26, 27.69], [0.83, 1.16, 44.39], [0.83, 2.6, 44.39], [0.83, 2.56, 41.04], [0.83, 1.11, 41.04], [0.82, 1.14, 37.65], [0.82, 2.58, 37.65], [0.82, 2.57, 34.39], [0.83, 1.13, 34.39], [0.82, 1.14, 31.0], [0.82, 2.59, 31.0], [0.78, 2.56, 27.71], [0.79, 1.12, 27.65], [7.37, 7.59, 44.39], [7.37, 0.45, 44.39], [7.37, 0.41, 41.04], [7.37, 7.55, 41.04], [7.36, 7.57, 37.65], [7.36, 0.43, 37.65], [7.36, 0.43, 34.39], [7.36, 7.56, 34.39], [7.35, 7.58, 31.0], [7.35, 0.44, 31.0], [7.33, 0.41, 27.63], [7.32, 7.55, 27.69], [0.83, 5.44, 44.39], [0.83, 6.89, 44.39], [0.83, 6.84, 41.04], [0.83, 5.4, 41.04], [0.82, 5.42, 37.65], [0.82, 6.87, 37.65], [0.82, 6.86, 34.39], [0.83, 5.42, 34.39], [0.82, 5.43, 31.01], [0.82, 6.88, 31.0], [0.78, 6.84, 27.7], [0.78, 5.4, 27.73], [7.37, 3.3, 44.39], [7.37, 4.74, 44.39], [7.37, 4.7, 41.04], [7.37, 3.26, 41.04], [7.36, 3.28, 37.65], [7.36, 4.72, 37.65], [7.36, 4.72, 34.39], [7.36, 3.27, 34.39], [7.35, 3.29, 31.01], [7.35, 4.73, 31.01], [7.32, 4.7, 27.73], [7.32, 3.26, 27.74], [6.06, 1.16, 44.39], [6.06, 2.6, 44.39], [6.06, 2.56, 41.04], [6.06, 1.11, 41.04], [6.05, 1.14, 37.65], [6.05, 2.58, 37.65], [6.06, 2.57, 34.39], [6.06, 1.13, 34.39], [6.05, 1.14, 31.0], [6.05, 2.59, 31.0], [6.01, 2.56, 27.72], [6.01, 1.12, 27.59], [6.06, 5.44, 44.39], [6.06, 6.89, 44.39], [6.06, 6.84, 41.04], [6.06, 5.4, 41.04], [6.05, 5.42, 37.65], [6.05, 6.87, 37.65], [6.06, 6.86, 34.39], [6.06, 5.42, 34.39], [6.05, 5.43, 31.01], [6.05, 6.88, 31.0], [6.01, 6.85, 27.71], [6.01, 5.4, 27.71]], "relaxed_positions_A": [[1.96, 4.69, 6.84], [3.92, 6.23, 7.25], [3.92, 2.0, 6.81], [1.96, 8.01, 7.28], [3.92, 6.43, 9.72], [1.96, 8.18, 9.91], [1.96, 3.85, 9.89], [3.92, 1.31, 10.12], [1.96, 8.25, 12.53], [3.92, 1.4, 12.79], [3.92, 5.69, 12.79], [1.96, 3.13, 13.05], [3.92, 1.46, 15.41], [1.96, 3.19, 15.67], [1.96, 7.48, 15.67], [3.92, 4.92, 15.93], [1.96, 3.26, 18.3], [3.92, 4.99, 18.56], [3.92, 0.7, 18.56], [1.96, 6.72, 18.81], [3.92, 5.06, 21.21], [1.96, 6.77, 21.44], [1.96, 2.52, 21.48], [3.92, 8.53, 21.62], [1.96, 6.92, 24.03], [-0.0, 0.12, 24.1], [3.92, 4.35, 24.45], [1.96, 1.65, 24.54], [5.89, 4.69, 6.84], [7.84, 6.23, 7.25], [7.84, 2.0, 6.81], [5.88, 8.01, 7.28], [7.84, 6.43, 9.72], [5.88, 8.18, 9.91], [5.88, 3.85, 9.89], [0.0, 1.31, 10.12], [5.88, 8.25, 12.53], [7.85, 1.4, 12.79], [7.85, 5.69, 12.79], [5.88, 3.13, 13.05], [7.85, 1.46, 15.41], [5.88, 3.19, 15.67], [5.88, 7.48, 15.67], [7.85, 4.92, 15.93], [5.88, 3.26, 18.3], [7.85, 4.99, 18.56], [7.85, 0.7, 18.56], [5.88, 6.72, 18.81], [-0.0, 5.06, 21.21], [5.89, 6.77, 21.44], [5.89, 2.52, 21.46], [0.0, 8.53, 21.62], [5.88, 6.93, 24.04], [3.93, 0.11, 24.1], [0.0, 4.35, 24.45], [5.89, 1.67, 24.5], [4.74, 7.52, 44.25], [4.74, 0.38, 44.25], [4.74, 0.34, 40.9], [4.74, 7.47, 40.9], [4.73, 7.5, 37.51], [4.73, 0.36, 37.51], [4.73, 0.36, 34.25], [4.73, 7.49, 34.25], [4.74, 7.59, 30.99], [4.74, 0.46, 30.99], [4.71, 0.36, 27.64], [4.72, 7.5, 27.72], [4.74, 3.23, 44.25], [4.74, 4.67, 44.25], [4.74, 4.63, 40.9], [4.74, 3.19, 40.9], [4.73, 3.21, 37.51], [4.73, 4.65, 37.51], [4.73, 4.64, 34.25], [4.73, 3.2, 34.25], [4.74, 3.3, 31.0], [4.73, 4.75, 31.0], [4.72, 4.66, 27.77], [4.72, 3.21, 27.77], [3.43, 1.08, 44.25], [3.43, 2.53, 44.25], [3.43, 2.48, 40.9], [3.43, 1.04, 40.9], [3.42, 1.06, 37.51], [3.42, 2.51, 37.51], [3.42, 2.5, 34.25], [3.42, 1.06, 34.25], [3.43, 1.16, 30.99], [3.43, 2.6, 31.0], [3.41, 2.52, 27.75], [3.41, 1.08, 27.7], [2.13, 7.52, 44.25], [2.12, 0.38, 44.25], [2.12, 0.34, 40.9], [2.12, 7.47, 40.9], [2.11, 7.5, 37.51], [2.11, 0.36, 37.51], [2.12, 0.36, 34.25], [2.12, 7.49, 34.25], [2.12, 7.59, 31.0], [2.12, 0.46, 30.99], [2.11, 0.37, 27.7], [2.1, 7.5, 27.7], [3.43, 5.37, 44.25], [3.43, 6.81, 44.25], [3.43, 6.77, 40.9], [3.43, 5.33, 40.9], [3.42, 5.35, 37.51], [3.42, 6.79, 37.51], [3.42, 6.79, 34.25], [3.42, 5.35, 34.25], [3.42, 5.45, 31.0], [3.43, 6.89, 31.0], [3.41, 6.8, 27.73], [3.41, 5.36, 27.78], [2.13, 3.23, 44.25], [2.12, 4.67, 44.25], [2.12, 4.63, 40.9], [2.12, 3.19, 40.9], [2.11, 3.21, 37.51], [2.11, 4.65, 37.51], [2.12, 4.64, 34.25], [2.12, 3.2, 34.25], [2.12, 3.3, 31.0], [2.11, 4.74, 31.0], [2.1, 4.66, 27.76], [2.1, 3.22, 27.74], [0.82, 1.08, 44.25], [0.82, 2.53, 44.25], [0.82, 2.48, 40.9], [0.82, 1.04, 40.9], [0.81, 1.06, 37.51], [0.81, 2.51, 37.51], [0.81, 2.5, 34.25], [0.81, 1.06, 34.25], [0.81, 1.16, 30.99], [0.81, 2.6, 31.0], [0.79, 2.51, 27.75], [0.8, 1.07, 27.67], [7.36, 7.52, 44.25], [7.36, 0.38, 44.25], [7.35, 0.34, 40.9], [7.35, 7.47, 40.9], [7.34, 7.5, 37.51], [7.34, 0.36, 37.51], [7.35, 0.36, 34.25], [7.35, 7.49, 34.25], [7.35, 7.59, 30.99], [7.35, 0.46, 30.99], [7.34, 0.36, 27.62], [7.33, 7.5, 27.72], [0.82, 5.37, 44.25], [0.82, 6.81, 44.25], [0.82, 6.77, 40.9], [0.82, 5.33, 40.9], [0.81, 5.35, 37.51], [0.81, 6.79, 37.51], [0.81, 6.79, 34.25], [0.81, 5.35, 34.25], [0.81, 5.44, 31.0], [0.81, 6.89, 31.0], [0.79, 6.8, 27.74], [0.8, 5.36, 27.78], [7.36, 3.23, 44.25], [7.36, 4.67, 44.25], [7.35, 4.63, 40.9], [7.35, 3.19, 40.9], [7.34, 3.21, 37.51], [7.34, 4.65, 37.51], [7.35, 4.64, 34.25], [7.35, 3.2, 34.25], [7.35, 3.3, 31.0], [7.35, 4.74, 31.01], [7.33, 4.66, 27.76], [7.33, 3.21, 27.78], [6.05, 1.08, 44.25], [6.05, 2.53, 44.25], [6.05, 2.48, 40.9], [6.05, 1.04, 40.9], [6.04, 1.06, 37.51], [6.04, 2.51, 37.51], [6.04, 2.5, 34.25], [6.04, 1.06, 34.25], [6.05, 1.16, 30.99], [6.04, 2.6, 31.0], [6.03, 2.52, 27.74], [6.02, 1.08, 27.61], [6.05, 5.37, 44.25], [6.05, 6.81, 44.25], [6.05, 6.77, 40.9], [6.05, 5.33, 40.9], [6.04, 5.35, 37.51], [6.04, 6.79, 37.51], [6.04, 6.79, 34.25], [6.04, 5.35, 34.25], [6.04, 5.44, 31.0], [6.04, 6.89, 31.0], [6.02, 6.8, 27.74], [6.03, 5.36, 27.76]], "largest_force_eV_per_A": 0.197}, "run_times": ["structure search with the learned potential PET-MAD and D3 (200 atoms): 736 s on 16 vCPUs (AMD EPYC).", "r²SCAN+rVV10 potentials and edges of a bulk crystal in our DFT code, 2 runs (4 atoms): 3 to 6 s each on 16 vCPUs (AMD EPYC, Intel Xeon).", "HSE06 band edges of a bulk crystal in our DFT code, 2 runs (4 atoms): 4 to 7 s each on 16 vCPUs (AMD EPYC).", "r²SCAN+rVV10 relaxation of a slab in our DFT code, 3 runs (56 to 200 atoms): 29 to 900 s each on 16 vCPUs (AMD EPYC).", "r²SCAN+rVV10 single point of a slab in our DFT code, 3 runs (56 to 200 atoms): 61 to 235 s each on 16 vCPUs (AMD EPYC, Intel Xeon)."]}